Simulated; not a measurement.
{"material": "amorphous Si₅₇La₄₃ oxynitride with 12% N", "family": "silicate, aluminate and oxynitride glasses", "design": {"Al": 0, "Mg": 0, "Sr": 0, "La": 43, "Y": 0, "Sc": 0, "Ta": 0, "Ti": 0, "nitrogen": 12}, "nominal_atomic_percent": {"Si": 21.24, "La": 16.02, "O": 55.21, "N": 7.53}, "method": "One small cell of this glass, which a learned potential quenched from the melt. r²SCAN in the DFT code relaxed the atoms without spin, in a cell whose volume the potential had set, and HSE06 was run on the result. A gap lies between a cell's highest filled and lowest empty levels at Γ, so tail and defect states count. The formation energy is from the elements' crystals and O₂ and N₂ molecules, with no correction. The quench is many orders of magnitude faster than any real melt's, and the glass has no hydrogen or pores, so a deposited film may be denser or lighter. This composition may crystallise, unmix or lose nitrogen when it is really melted.", "check_against_measurements": "None of these values has been checked against measurements.", "atoms_in_the_cell": {"La": 12, "N": 6, "O": 43, "Si": 17}, "shows_crystalline_order": false, "formation_energy_ev_per_atom": -3.025, "r2scan_gap_ev": 3.994, "hse06_gap_ev": 5.108, "relaxation": {"converged": true, "steps": 7, "energy_change_ev": -0.132, "largest_force_left_ev_per_angstrom": 0.029}, "structure_from_the_learned_potential": {"cubic_cell_side_angstrom": 10.397, "positions_angstrom": {"La": [[3.668, 6.474, 4.103], [2.306, 4.641, 0.773], [1.638, 3.665, 5.105], [6.352, 3.316, 8.391], [10.134, 2.055, 8.893], [5.122, 10.057, 7.365], [1.466, 0.083, 5.621], [5.577, 2.843, 4.439], [8.415, 4.847, 5.726], [8.98, 8.922, 7.237], [6.866, 7.771, 3.618], [8.753, 6.178, 10.185]], "N": [[3.576, 4.354, 8.824], [9.862, 4.22, 3.829], [8.161, 2.349, 4.718], [6.444, 3.323, 1.788], [7.222, 0.605, 0.928], [2.122, 6.734, 8.282]], "O": [[9.539, 6.826, 3.538], [4.52, 0.99, 0.579], [0.923, 9.284, 7.681], [0.591, 8.71, 2.363], [4.262, 5.014, 1.986], [4.67, 7.557, 2.335], [5.344, 8.856, 5.054], [2.932, 9.083, 4.159], [3.368, 9.172, 8.465], [1.642, 5.683, 3.326], [9.799, 6.847, 8.175], [0.436, 4.636, 9.14], [4.113, 0.821, 5.077], [5.575, 8.911, 0.448], [10.045, 0.1, 0.62], [6.947, 1.06, 6.796], [9.634, 0.769, 6.573], [2.356, 2.097, 9.795], [5.249, 10.238, 2.822], [4.13, 6.712, 10.066], [2.728, 2.66, 1.862], [1.324, 8.499, 10.205], [0.055, 8.774, 5.06], [4.785, 6.517, 7.427], [10.378, 5.467, 1.368], [6.324, 5.416, 3.545], [8.42, 8.397, 0.358], [8.658, 2.997, 7.318], [4.419, 1.898, 8.059], [1.896, 2.447, 7.296], [0.436, 1.771, 4.161], [7.129, 5.683, 8.367], [2.167, 0.123, 1.235], [9.033, 2.263, 2.105], [6.331, 3.899, 6.254], [8.617, 0.062, 9.001], [6.664, 8.335, 8.012], [8.521, 9.192, 3.374], [3.746, 4.286, 4.851], [6.383, 6.212, 0.997], [8.175, 2.92, 10.101], [7.182, 6.903, 5.976], [0.533, 5.188, 6.493]], "Si": [[8.487, 10.004, 0.167], [3.09, 2.772, 8.393], [0.916, 9.532, 1.004], [8.334, 1.725, 6.262], [0.676, 5.8, 7.997], [5.128, 7.364, 0.797], [6.419, 6.836, 7.444], [5.884, 4.875, 2.036], [7.67, 2.339, 1.177], [1.945, 8.454, 8.65], [3.68, 6.031, 8.576], [9.459, 2.567, 3.649], [5.645, 10.385, 1.206], [2.972, 1.462, 0.84], [9.928, 8.461, 3.578], [0.04, 5.529, 2.985], [4.352, 9.851, 4.19]]}}, "structure_relaxed_by_dft": {"cubic_cell_side_angstrom": 10.397, "positions_angstrom": {"La": [[3.687, 6.453, 4.098], [2.303, 4.631, 0.777], [1.669, 3.645, 5.105], [6.347, 3.313, 8.39], [10.146, 2.046, 8.866], [5.136, 10.063, 7.376], [1.458, 0.058, 5.574], [5.583, 2.844, 4.466], [8.451, 4.841, 5.722], [8.963, 8.925, 7.246], [6.863, 7.779, 3.631], [8.741, 6.147, 10.203]], "N": [[3.591, 4.371, 8.802], [9.919, 4.186, 3.837], [8.167, 2.368, 4.709], [6.495, 3.37, 1.749], [7.222, 0.621, 0.933], [2.105, 6.741, 8.295]], "O": [[9.518, 6.806, 3.5], [4.505, 1.002, 0.597], [0.856, 9.279, 7.71], [0.585, 8.705, 2.354], [4.268, 5.011, 1.974], [4.633, 7.591, 2.323], [5.333, 8.863, 5.053], [2.93, 9.118, 4.155], [3.317, 9.201, 8.398], [1.647, 5.687, 3.328], [9.782, 6.819, 8.187], [0.438, 4.623, 9.159], [4.127, 0.83, 5.089], [5.58, 8.93, 0.457], [10.015, 0.087, 0.617], [6.954, 1.026, 6.748], [9.64, 0.773, 6.567], [2.382, 2.162, 9.829], [5.253, 10.261, 2.833], [4.171, 6.741, 10.037], [2.73, 2.655, 1.91], [1.319, 8.522, 10.204], [0.096, 8.692, 5.051], [4.764, 6.542, 7.401], [10.387, 5.44, 1.369], [6.3, 5.41, 3.549], [8.413, 8.393, 0.341], [8.652, 2.978, 7.322], [4.432, 1.903, 8.086], [1.914, 2.444, 7.31], [0.432, 1.708, 4.154], [7.081, 5.674, 8.394], [2.136, 0.148, 1.235], [9.053, 2.253, 2.101], [6.33, 3.933, 6.256], [8.568, 0.074, 9.002], [6.663, 8.321, 8.009], [8.533, 9.196, 3.412], [3.762, 4.306, 4.854], [6.386, 6.249, 1.02], [8.232, 2.907, 10.095], [7.179, 6.876, 5.984], [0.532, 5.151, 6.517]], "Si": [[8.465, 9.995, 0.158], [3.102, 2.78, 8.394], [0.897, 9.543, 1.003], [8.337, 1.718, 6.243], [0.66, 5.775, 8.009], [5.125, 7.382, 0.803], [6.405, 6.824, 7.447], [5.889, 4.891, 2.029], [7.703, 2.354, 1.165], [1.912, 8.469, 8.646], [3.679, 6.046, 8.561], [9.48, 2.537, 3.646], [5.641, 0.006, 1.22], [2.963, 1.478, 0.863], [9.931, 8.437, 3.567], [0.051, 5.512, 2.981], [4.351, 9.869, 4.196]]}}, "run_times": ["a learned potential's quench at 7 K/ps in LAMMPS, 4 melts to a run, 4 runs (400 atoms): 4,101 to 4,192 s each on 4 vCPUs (AMD EPYC).", "a learned potential's quench of 6 small cells in LAMMPS (78 atoms): 167 s on 4 vCPUs (AMD EPYC).", "r²SCAN relaxation, 6 runs (78 to 83 atoms): 25 to 54 s each on 16 vCPUs (AMD EPYC, Intel Xeon).", "r²SCAN single point, 6 runs (78 to 83 atoms): 7 to 11 s each on 16 vCPUs (AMD EPYC, Intel Xeon).", "HSE06 single point, 6 runs (78 to 83 atoms): 14 to 46 s each on 16 vCPUs (AMD EPYC, Intel Xeon)."]}